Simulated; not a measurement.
{"material": "amorphous Si₈₃Ta₉Y₈ oxide", "family": "silicate, aluminate and oxynitride glasses", "design": {"Al": 0, "Mg": 0, "Sr": 0, "La": 0, "Y": 8, "Sc": 0, "Ta": 9, "Ti": 0, "nitrogen": 0}, "nominal_atomic_percent": {"Si": 27.62, "Ta": 3.0, "Y": 2.66, "O": 66.72}, "method": "One small cell of this glass, which a learned potential quenched from the melt. r²SCAN in the DFT code relaxed the atoms without spin, in a cell whose volume the potential had set, and HSE06 was run on the result. A gap lies between a cell's highest filled and lowest empty levels at Γ, so tail and defect states count. The formation energy is from the elements' crystals and O₂ and N₂ molecules, with no correction. The quench is many orders of magnitude faster than any real melt's, and the glass has no hydrogen or pores, so a deposited film may be denser or lighter. This composition may crystallise or unmix when it is really melted.", "check_against_measurements": "None of these values has been checked against measurements.", "atoms_in_the_cell": {"O": 52, "Si": 22, "Ta": 2, "Y": 2}, "shows_crystalline_order": false, "formation_energy_ev_per_atom": -2.949, "r2scan_gap_ev": 4.482, "hse06_gap_ev": 5.662, "relaxation": {"converged": true, "steps": 9, "energy_change_ev": -0.121, "largest_force_left_ev_per_angstrom": 0.047}, "structure_from_the_learned_potential": {"cubic_cell_side_angstrom": 10.615, "positions_angstrom": {"O": [[8.946, 0.235, 4.35], [2.118, 9.073, 7.211], [3.809, 10.396, 0.645], [4.987, 8.482, 2.269], [8.703, 8.254, 9.805], [4.3, 5.602, 8.431], [8.61, 6.079, 5.569], [0.66, 0.558, 3.126], [6.457, 0.994, 3.99], [6.487, 3.649, 3.007], [1.972, 5.143, 2.287], [0.689, 4.649, 4.537], [0.267, 3.106, 2.435], [10.166, 5.812, 2.448], [7.342, 8.962, 3.54], [1.744, 0.867, 7.922], [7.083, 6.309, 7.755], [5.764, 7.455, 4.611], [10.4, 8.721, 3.886], [10.32, 9.868, 8.148], [2.993, 3.275, 8.222], [2.484, 5.133, 6.454], [0.588, 7.904, 9.653], [4.557, 2.158, 10.368], [9.499, 5.057, 7.924], [3.942, 8.546, 9.085], [4.618, 10.122, 7.134], [6.989, 10.253, 6.047], [1.572, 5.379, 8.867], [5.268, 5.37, 6.06], [10.378, 4.785, 10.475], [6.178, 1.38, 8.179], [6.878, 9.541, 8.484], [7.828, 10.361, 0.257], [10.074, 1.205, 0.868], [0.394, 3.045, 8.436], [6.386, 4.262, 0.426], [9.477, 7.576, 7.472], [6.808, 6.379, 2.464], [4.795, 1.734, 2.209], [2.199, 1.721, 1.264], [3.14, 3.842, 4.184], [0.556, 10.553, 5.703], [1.613, 2.69, 6.078], [6.179, 8.271, 0.016], [6.208, 3.955, 8.202], [7.611, 1.679, 1.869], [4.053, 7.619, 6.553], [4.543, 5.081, 2.115], [3.497, 6.364, 4.201], [2.997, 7.35, 0.761], [7.986, 2.198, 10.023]], "Si": [[4.587, 6.692, 5.376], [0.049, 4.556, 8.939], [5.743, 5.388, 7.62], [3.681, 8.851, 7.528], [6.147, 7.824, 3.106], [7.415, 10.402, 4.492], [1.688, 2.436, 7.69], [8.64, 6.225, 7.158], [2.892, 4.901, 8.021], [10.483, 10.277, 4.252], [6.163, 10.541, 7.439], [1.984, 4.058, 5.331], [0.512, 4.611, 2.912], [6.144, 4.857, 1.935], [7.364, 9.111, 9.947], [8.47, 1.187, 0.598], [3.356, 5.117, 3.173], [6.309, 2.031, 2.755], [0.993, 10.218, 7.216], [9.971, 8.396, 8.786], [3.782, 1.37, 0.979], [0.674, 1.623, 1.902]], "Ta": [[6.219, 2.765, 9.61], [4.283, 8.579, 0.376]], "Y": [[9.07, 7.091, 3.814], [1.013, 6.459, 0.469]]}}, "structure_relaxed_by_dft": {"cubic_cell_side_angstrom": 10.615, "positions_angstrom": {"O": [[8.94, 0.247, 4.279], [2.131, 9.087, 7.168], [3.786, 10.399, 0.721], [4.984, 8.419, 2.259], [8.734, 8.289, 9.821], [4.322, 5.584, 8.46], [8.595, 6.052, 5.579], [0.664, 0.544, 3.107], [6.427, 0.964, 3.944], [6.49, 3.648, 3.055], [1.99, 5.142, 2.303], [0.708, 4.691, 4.561], [0.274, 3.11, 2.486], [10.182, 5.808, 2.46], [7.339, 8.93, 3.55], [1.747, 0.865, 7.902], [7.085, 6.279, 7.775], [5.762, 7.436, 4.645], [10.383, 8.713, 3.881], [10.353, 9.843, 8.149], [3.002, 3.26, 8.21], [2.49, 5.133, 6.489], [0.59, 7.835, 9.616], [4.559, 2.118, 10.363], [9.529, 5.061, 7.922], [3.947, 8.652, 9.086], [4.638, 10.134, 7.066], [7.023, 10.301, 6.025], [1.601, 5.354, 8.91], [5.256, 5.355, 6.075], [10.361, 4.809, 10.477], [6.175, 1.323, 8.227], [6.876, 9.476, 8.414], [7.812, 10.438, 0.136], [10.041, 1.247, 0.883], [0.406, 3.042, 8.47], [6.346, 4.213, 0.468], [9.45, 7.58, 7.466], [6.827, 6.361, 2.488], [4.746, 1.801, 2.23], [2.176, 1.751, 1.248], [3.139, 3.842, 4.212], [0.522, 10.549, 5.689], [1.584, 2.708, 6.086], [6.191, 8.306, 0.006], [6.223, 3.925, 8.174], [7.516, 1.698, 1.785], [4.078, 7.605, 6.605], [4.557, 5.096, 2.167], [3.482, 6.368, 4.235], [3.055, 7.331, 0.699], [8.012, 2.281, 9.979]], "Si": [[4.571, 6.678, 5.407], [0.054, 4.551, 8.955], [5.751, 5.37, 7.626], [3.693, 8.89, 7.514], [6.132, 7.804, 3.13], [7.413, 10.406, 4.461], [1.684, 2.434, 7.692], [8.644, 6.211, 7.167], [2.908, 4.889, 8.051], [10.471, 10.273, 4.232], [6.179, 10.524, 7.412], [1.989, 4.075, 5.357], [0.533, 4.624, 2.943], [6.147, 4.833, 1.959], [7.373, 9.124, 9.901], [8.447, 1.245, 0.551], [3.358, 5.117, 3.208], [6.275, 2.045, 2.754], [0.991, 10.224, 7.198], [9.983, 8.378, 8.776], [3.767, 1.383, 0.993], [0.659, 1.637, 1.911]], "Ta": [[6.214, 2.731, 9.583], [4.298, 8.607, 0.373]], "Y": [[9.063, 7.071, 3.833], [1.045, 6.443, 0.458]]}}, "run_times": ["a learned potential's quench at 7 K/ps in LAMMPS, 4 melts to a run, 4 runs (400 to 402 atoms): 4,145 to 4,841 s each on 4 vCPUs (AMD EPYC).", "a learned potential's quench of 6 small cells in LAMMPS (78 atoms): 269 s on 4 vCPUs (AMD EPYC).", "r²SCAN relaxation, 6 runs (78 to 81 atoms): 43 to 87 s each on 16 vCPUs (AMD EPYC, Intel Xeon).", "r²SCAN single point, 6 runs (78 to 81 atoms): 6 to 11 s each on 16 vCPUs (AMD EPYC, Intel Xeon).", "HSE06 single point, 6 runs (78 to 81 atoms): 15 to 29 s each on 16 vCPUs (AMD EPYC, Intel Xeon)."]}